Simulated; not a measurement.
{"material": "R-3m PtCoO₂(0001) on C2/c BiVO₄(110)", "family": "metals on semiconductors and insulators", "design": {"substrate": "BiVO4", "film": "PtCoO2", "fit": 1}, "method": "One abrupt interface between two stoichiometric slabs in vacuum, at 0 K, with the film strained to the substrate. Indices are on the axes of each space group's standard setting. Each crystal was relaxed beforehand in r²SCAN+rVV10 in VASP. The learned potential PET-MAD ranked its faces and endings, and with D3 chose the arrangement, and but for magnetic metals and some other magnets set the film's thinning and inner displacements and each slab's far face, which DFT holds as they are. r²SCAN+rVV10 in our DFT code (PAW, 480 eV, dipole correction) relaxed up to 6 Å on each side of the interface, and the same atoms of each slab alone, for up to three pairs of endings. The values are those of the pair with the highest work of separation less the cost of its two cuts, which is the potential's less what the bare slabs gain in DFT. Band edges are those of the unstrained bulk crystals in HSE06, plus any spin–orbit shift from r²SCAN in VASP, lined up by the atoms' potentials in each slab's middle, and followed to the interface along any field there.", "check_against_measurements": {"summary": "The barriers were compared with published measurements on 249 pairs, whatever face was measured and with a pair's two barriers related by its measured gap, and were 0.45 eV off for electrons and 0.53 for holes (root mean square), with the largest misses on wide gaps. Their differences between two substrates under one metal beat predicting none, though for electrons only narrowly without the gaps of over 5 eV, but those between two metals on one substrate didn't: they were 0.44 eV off against 0.38, though 70% of those measured at 0.2 eV or more had the right sign. The works were compared with those of 62 pairs, mostly from liquid drops on ceramics or glass and then raised by 28% (the median by which the solid metals' calculated surface energies exceed their liquids' measured surface tensions), and were 0.76 J/m² too high on average, most of all on nitrides, SiC and diamond, and their differences were worse than predicting none (1.04 against 0.54 J/m²). The dipole is unchecked. Where two metals' barriers were calculated to differ by 0.65 eV or more, the measured difference was typically a third of that, so a ranking of metals is the calculation's, and may not hold in real contacts. The 25 electron barriers that were calculated at 0.6 eV or less, with 1.5 eV or more for holes, were 0.5 eV too low on average. About a fifth of the library was added after this comparison: most of its magnets, ordered alloys and semimetals, every crystal of over 24 atoms, and those with Pr, Nd or a noble gas. Eleven electron barriers with those metals, seven of them Cr's, were then 0.77 eV off, or 0.43 without Cr on BN, which was 2.2 eV too low. Three more were stopped unfinished.", "properties": {"electron barrier": {"bar": "missed, with an error in a change of substrate of 0.63 eV, against a bar of 0.40 and 1.31 for predicting no change", "least_change_taken_as_resolved": "0.65 eV"}, "hole barrier": {"bar": "missed, with an error in a change of substrate of 0.80 eV, against a bar of 0.40 and 1.71 for predicting no change", "least_change_taken_as_resolved": "0.8 eV"}}, "failed": {"a barrier's change between two metals on one substrate": "an error of 0.44 eV, against a bar of 0.40 and 0.38 for predicting no change", "work of separation": "an error in a change of 1.04 J/m², against a bar of 0.45 and 0.54 for predicting no change"}}, "warnings": ["Nothing tests how far the two crystals would react in time, or whether this interface could be grown. Other faces, endings or oxygen contents can give very different values."], "caution": "Some of these results are doubtful; see the notes after them.", "substrate": {"formula": "BiVO4", "space_group": "C2/c", "lattice_lengths_A": [7.231, 11.564, 5.11], "face": "(110)", "cells_in_the_ending": 1, "outer_planes_before_relaxing": "BiO, O at 0.4 Å, O at 0.8 Å, VO at 1.3 Å", "on_the_relaxed_bare_face": "each element's outermost atom lies at a depth of 0.0 Å for O, 0.2 Å for Bi and 1.1 Å for V", "hse06_gap_eV": 3.14, "r2scan_rvv10_gap_without_spin_orbit_coupling_eV": 2.34, "spin_orbit_coupling_included": true, "bare_ionisation_energy_eV": 6.62, "bare_electron_affinity_eV": 3.48}, "film": {"formula": "PtCoO2", "space_group": "R-3m", "lattice_lengths_A": [2.815, 2.815, 17.819], "face": "(0001)", "cells_in_the_ending": 1, "outer_planes_before_relaxing": "Pt, O at 2.0 Å, Co at 3.0 Å", "on_the_relaxed_bare_face": "each element's outermost atom lies at a depth of 0.0 Å for Pt, 2.0 Å for O and 2.9 Å for Co", "note": "The lattice lengths are the unstrained crystal's, and the bare levels the strained film's.", "bare_work_function_eV": 5.14}, "fit": "13 cells of PtCoO₂(0001) on 3 of BiVO₄(110), with [10-10] along [001], in 96.9 Å² and 248 atoms; the film is strained by +4.8% and +3.7% in the plane and −1.5% along its normal", "values": {"electron_barrier_eV": 0.79, "hole_barrier_eV": 2.35, "work_of_separation_J_per_m2": 2.31, "shortest_distance_across_A": 1.98, "interface_dipole_eV": 0.87}, "standard_errors": {}, "definitions": {"electron_barrier_eV": "The substrate's conduction edge less the Fermi level.", "hole_barrier_eV": "The Fermi level less the substrate's valence edge.", "work_of_separation_J_per_m2": "The energy to part the interface into two relaxed slabs, with the film still strained.", "shortest_distance_across_A": "The shortest distance between an atom of the substrate and one of the film.", "interface_dipole_eV": "How far joining raises the film's levels against the substrate's, from where a common vacuum level puts them."}, "search": ["the learned potential PET-MAD, with D3's dispersion, relaxed 32 placings of 2 pairs of endings, and has a work of separation of 2.24 J/m² for this one", "BiVO₄ ends, before relaxing and in one cell of its face, in BiO, O at 0.4 Å, O at 0.8 Å, VO at 1.3 Å", "PtCoO₂ ends, before relaxing and in one cell of its face, in Pt, O at 2.0 Å, Co at 3.0 Å"], "other_endings": [], "bonding": "shortest distance across 1.98 Å (Pt–O, the film's atom first); contacts within 1.17 times their covalent radii and 0.7 Å of both atoms' shortest: Pt–O 9.3 per nm² at 1.98–2.21 Å, Pt–Bi 5.2 per nm² at 2.59–2.78 Å", "structure": {"cell_A": [[5.11, 0.0, 0.0], [-2.553, 18.969, 0.0], [0.0, 0.0, 43.2]], "symbols": "Bi O O O V O O V O O O Bi Bi O O O V O O V O O O Bi Bi O O O V O O V O O O Bi Bi O O O V O O V O O O Bi Bi O O O V O O V O O O Bi Bi O O O V O O V O O O Bi Bi O O O V O O V O O O Bi Bi O O O V O O V O O O Bi Bi O O O V O O V O O O Bi Bi O O O V O O V O O O Bi Bi O O O V O O V O O O Bi Bi O O O V O O V O O O Bi O Co O Pt O Co O Pt O Co O Pt O Co O Pt O Co O Pt O Co O Pt O Co O Pt O Co O Pt O Co O Pt O Co O Pt O Co O Pt O Co O Pt O Co O Pt O Co O Pt O Co O Pt O Co O Pt O Co O Pt O Co O Pt O Co O Pt O Co O Pt O Co O Pt O Co O Pt O Co O Pt O Co O Pt O Co O Pt O Co O Pt", "substrate_atoms": 144, "positions_from_the_learned_potential_A": [[1.32, 2.12, 7.38], [3.0, 4.0, 7.15], [-0.64, 6.29, 7.56], [4.57, 1.02, 8.02], [3.95, 4.81, 8.22], [0.27, 3.78, 8.52], [2.41, 2.22, 9.23], [3.82, 1.17, 9.52], [3.13, 5.04, 9.76], [0.59, 6.09, 10.29], [-0.1, 1.76, 10.56], [1.33, 3.89, 10.62], [1.3, 0.15, 11.87], [2.59, 2.23, 11.98], [4.55, 4.17, 12.21], [1.99, 5.14, 12.64], [3.84, 2.81, 13.0], [0.0, 1.68, 13.29], [2.56, 0.28, 13.89], [1.28, 5.47, 14.18], [3.12, 3.14, 14.53], [0.57, 4.12, 14.97], [2.56, 6.02, 15.21], [1.28, 1.78, 15.34], [3.84, 4.43, 16.51], [2.56, 0.2, 16.65], [4.55, 2.1, 16.89], [1.99, 3.07, 17.32], [3.83, 0.74, 17.68], [2.56, 5.93, 17.97], [0.0, 4.53, 18.57], [1.28, 3.4, 18.86], [3.12, 1.07, 19.21], [0.59, 2.06, 19.69], [2.55, 3.99, 19.83], [3.83, 5.97, 20.01], [3.8, 2.33, 21.1], [-0.0, 4.53, 21.47], [4.61, 0.16, 21.63], [2.06, 1.04, 22.04], [1.27, 5.09, 22.46], [2.49, 3.94, 22.49], [-0.17, 2.48, 23.18], [1.18, 1.44, 23.48], [0.79, 5.12, 24.2], [3.2, 6.28, 24.4], [2.25, 2.22, 24.53], [3.87, 4.0, 24.5], [3.88, 8.45, 7.38], [0.44, 10.32, 7.15], [1.91, 12.61, 7.56], [2.01, 7.34, 8.02], [1.39, 11.14, 8.22], [2.83, 10.1, 8.52], [-0.15, 8.54, 9.23], [1.26, 7.49, 9.52], [0.58, 11.36, 9.76], [3.15, 12.42, 10.29], [2.45, 8.08, 10.56], [-1.23, 10.21, 10.62], [3.86, 6.47, 11.87], [0.03, 8.55, 11.98], [1.99, 10.49, 12.21], [-0.56, 11.47, 12.64], [1.28, 9.13, 13.0], [2.56, 8.0, 13.29], [0.0, 6.6, 13.89], [-1.27, 11.8, 14.18], [0.57, 9.46, 14.53], [3.12, 10.44, 14.97], [0.0, 12.34, 15.21], [3.84, 8.1, 15.34], [1.28, 10.76, 16.51], [0.0, 6.52, 16.65], [1.99, 8.42, 16.89], [-0.56, 9.4, 17.32], [1.28, 7.06, 17.68], [0.0, 12.26, 17.97], [2.56, 10.86, 18.57], [-1.28, 9.73, 18.86], [0.57, 7.39, 19.21], [3.14, 8.38, 19.73], [-0.02, 10.31, 19.84], [1.25, 12.3, 20.04], [1.33, 8.56, 21.1], [2.42, 10.9, 21.57], [2.06, 6.4, 21.59], [-0.42, 7.13, 22.07], [-1.35, 11.46, 22.5], [-0.27, 10.19, 22.56], [2.61, 8.64, 23.08], [3.91, 7.58, 23.51], [3.26, 11.71, 24.2], [0.67, 12.69, 24.43], [0.1, 8.06, 24.53], [1.42, 10.19, 24.32], [1.33, 14.77, 7.38], [-2.11, 16.64, 7.15], [-0.64, 18.93, 7.56], [-0.54, 13.67, 8.02], [-1.16, 17.46, 8.22], [0.27, 16.42, 8.52], [2.41, 14.86, 9.23], [-1.29, 13.81, 9.52], [-1.98, 17.68, 9.76], [0.6, 18.74, 10.29], [-0.1, 14.41, 10.56], [1.33, 16.54, 10.62], [1.31, 12.79, 11.87], [2.59, 14.87, 11.98], [-0.56, 16.81, 12.21], [2.0, 17.79, 12.64], [-1.27, 15.46, 13.0], [0.0, 14.33, 13.29], [2.56, 12.93, 13.89], [1.28, 18.12, 14.18], [-1.99, 15.79, 14.53], [0.57, 16.76, 14.97], [2.56, 18.66, 15.21], [1.28, 14.43, 15.34], [-1.27, 17.08, 16.51], [2.56, 12.84, 16.65], [-0.56, 14.74, 16.89], [1.99, 15.72, 17.32], [-1.27, 13.39, 17.68], [2.56, 18.58, 17.97], [0.0, 17.18, 18.57], [1.28, 16.05, 18.86], [3.12, 13.71, 19.21], [0.57, 14.7, 19.73], [2.51, 16.64, 19.87], [-1.32, 18.67, 20.04], [-1.24, 14.89, 21.1], [-0.2, 17.34, 21.62], [-0.52, 12.71, 21.57], [2.1, 13.57, 22.06], [1.13, 17.95, 22.55], [2.17, 16.66, 22.65], [-0.04, 14.99, 23.11], [1.31, 14.0, 23.53], [0.59, 18.32, 24.22], [0.54, 0.2, 24.47], [2.57, 14.66, 24.52], [-1.18, 16.69, 24.28], [-1.3, 10.15, 36.05], [2.96, 8.69, 35.23], [2.1, 7.23, 34.28], [2.11, 7.22, 32.31], [2.12, 7.21, 30.31], [-1.3, 10.15, 29.43], [2.96, 8.7, 28.56], [2.71, 8.98, 26.44], [-1.29, 13.06, 36.05], [2.96, 11.6, 35.23], [2.11, 10.14, 34.28], [2.11, 10.14, 32.31], [2.12, 10.17, 30.32], [-1.3, 13.06, 29.37], [2.97, 11.63, 28.4], [3.1, 11.74, 26.37], [1.26, 11.6, 36.05], [0.41, 10.15, 35.23], [-0.45, 8.69, 34.28], [-0.45, 8.68, 32.31], [-0.45, 8.69, 30.33], [1.26, 11.61, 29.39], [0.39, 10.14, 28.59], [0.13, 10.23, 26.58], [-1.29, 15.98, 36.05], [2.96, 14.52, 35.23], [2.11, 13.06, 34.28], [2.11, 13.06, 32.31], [2.12, 13.05, 30.3], [-1.31, 15.96, 29.44], [2.94, 14.5, 28.48], [2.79, 14.49, 26.49], [1.26, 14.52, 36.05], [0.41, 13.06, 35.23], [-0.45, 11.6, 34.28], [-0.45, 11.6, 32.31], [-0.44, 11.63, 30.31], [1.24, 14.51, 29.41], [0.4, 13.07, 28.44], [0.49, 12.98, 26.43], [-1.29, 18.9, 36.05], [-2.15, 17.44, 35.23], [2.11, 15.98, 34.28], [2.11, 15.98, 32.31], [2.09, 15.96, 30.34], [-1.32, 18.88, 29.38], [-2.18, 17.4, 28.59], [2.72, 17.13, 26.56], [1.26, 17.44, 36.05], [0.41, 15.98, 35.23], [-0.45, 14.52, 34.28], [-0.45, 14.52, 32.31], [-0.45, 14.49, 30.32], [1.24, 17.42, 29.43], [0.39, 15.95, 28.57], [0.17, 15.83, 26.46], [1.26, 2.85, 36.05], [0.41, 1.39, 35.23], [2.11, 18.9, 34.28], [2.11, 18.9, 32.31], [2.1, 18.91, 30.3], [1.25, 2.84, 29.32], [0.36, 1.32, 28.38], [0.4, 0.84, 26.41], [3.81, 1.39, 36.05], [0.41, 18.9, 35.23], [-0.45, 17.44, 34.28], [-0.45, 17.44, 32.31], [-0.46, 17.44, 30.32], [3.8, 1.37, 29.34], [0.4, 18.83, 28.4], [0.49, 18.64, 26.37], [1.26, 5.77, 36.05], [0.41, 4.31, 35.23], [4.66, 2.85, 34.28], [4.66, 2.85, 32.31], [4.66, 2.85, 30.25], [1.27, 5.78, 29.34], [0.46, 4.36, 28.32], [0.73, 4.72, 26.35], [3.81, 4.31, 36.05], [2.96, 2.85, 35.23], [2.1, 1.39, 34.28], [2.11, 1.39, 32.31], [2.1, 1.39, 30.28], [3.82, 4.32, 29.29], [2.93, 2.8, 28.39], [2.56, 2.49, 26.48], [1.26, 8.69, 36.05], [0.41, 7.23, 35.23], [-0.45, 5.77, 34.28], [-0.45, 5.76, 32.31], [-0.43, 5.74, 30.28], [1.27, 8.69, 29.44], [0.42, 7.27, 28.46], [0.33, 7.56, 26.48], [3.81, 7.23, 36.05], [2.96, 5.77, 35.23], [2.1, 4.31, 34.28], [2.11, 4.3, 32.31], [2.12, 4.3, 30.26], [3.82, 7.24, 29.4], [2.98, 5.85, 28.4], [3.07, 6.18, 26.44]], "relaxed_positions_A": [[1.32, 2.12, 7.38], [3.0, 4.0, 7.15], [-0.64, 6.29, 7.56], [4.57, 1.02, 8.02], [3.95, 4.81, 8.22], [0.27, 3.78, 8.52], [2.41, 2.22, 9.23], [3.82, 1.17, 9.52], [3.13, 5.04, 9.76], [0.59, 6.09, 10.29], [-0.1, 1.76, 10.56], [1.33, 3.89, 10.62], [1.3, 0.15, 11.87], [2.59, 2.23, 11.98], [4.55, 4.17, 12.21], [1.99, 5.14, 12.64], [3.84, 2.81, 13.0], [0.0, 1.68, 13.29], [2.56, 0.28, 13.89], [1.28, 5.47, 14.18], [3.12, 3.14, 14.53], [0.57, 4.12, 14.97], [2.56, 6.02, 15.21], [1.28, 1.78, 15.34], [3.84, 4.43, 16.51], [2.56, 0.2, 16.65], [4.55, 2.1, 16.89], [1.99, 3.07, 17.32], [3.83, 0.74, 17.68], [2.56, 5.93, 17.97], [0.0, 4.53, 18.57], [1.28, 3.4, 18.86], [3.12, 1.07, 19.21], [0.59, 2.07, 19.68], [2.55, 3.99, 19.83], [3.83, 5.96, 20.04], [3.81, 2.33, 21.13], [-0.02, 4.53, 21.44], [4.59, 0.18, 21.62], [2.05, 1.04, 22.02], [1.25, 5.1, 22.45], [2.45, 3.94, 22.49], [-0.12, 2.51, 23.18], [1.19, 1.43, 23.5], [0.76, 5.14, 24.17], [3.15, 6.26, 24.39], [2.33, 2.2, 24.51], [3.87, 4.0, 24.53], [3.88, 8.45, 7.38], [0.44, 10.32, 7.15], [1.91, 12.61, 7.56], [2.01, 7.34, 8.02], [1.39, 11.14, 8.22], [2.83, 10.1, 8.52], [-0.15, 8.54, 9.23], [1.26, 7.49, 9.52], [0.58, 11.36, 9.76], [3.15, 12.42, 10.29], [2.45, 8.08, 10.56], [-1.23, 10.21, 10.62], [3.86, 6.47, 11.87], [0.03, 8.55, 11.98], [1.99, 10.49, 12.21], [-0.56, 11.47, 12.64], [1.28, 9.13, 13.0], [2.56, 8.0, 13.29], [0.0, 6.6, 13.89], [-1.27, 11.8, 14.18], [0.57, 9.46, 14.53], [3.12, 10.44, 14.97], [0.0, 12.34, 15.21], [3.84, 8.1, 15.34], [1.28, 10.76, 16.51], [0.0, 6.52, 16.65], [1.99, 8.42, 16.89], [-0.56, 9.4, 17.32], [1.28, 7.06, 17.68], [0.0, 12.26, 17.97], [2.56, 10.86, 18.57], [-1.28, 9.73, 18.86], [0.57, 7.39, 19.21], [3.13, 8.38, 19.73], [-0.02, 10.3, 19.84], [1.26, 12.31, 20.09], [1.36, 8.56, 21.11], [2.42, 10.87, 21.55], [2.06, 6.39, 21.56], [-0.4, 7.07, 22.09], [-1.38, 11.5, 22.52], [-0.3, 10.25, 22.58], [2.68, 8.62, 23.01], [3.93, 7.54, 23.53], [3.16, 11.72, 24.2], [0.57, 12.71, 24.43], [0.15, 8.04, 24.52], [1.47, 10.06, 24.37], [1.33, 14.77, 7.38], [-2.11, 16.64, 7.15], [-0.64, 18.93, 7.56], [-0.54, 13.67, 8.02], [-1.16, 17.46, 8.22], [0.27, 16.42, 8.52], [2.41, 14.86, 9.23], [-1.29, 13.81, 9.52], [-1.98, 17.68, 9.76], [0.6, 18.74, 10.29], [-0.1, 14.41, 10.56], [1.33, 16.54, 10.62], [1.31, 12.79, 11.87], [2.59, 14.87, 11.98], [-0.56, 16.81, 12.21], [2.0, 17.79, 12.64], [-1.27, 15.46, 13.0], [0.0, 14.33, 13.29], [2.56, 12.93, 13.89], [1.28, 18.12, 14.18], [-1.99, 15.79, 14.53], [0.57, 16.76, 14.97], [2.56, 18.66, 15.21], [1.28, 14.43, 15.34], [-1.27, 17.08, 16.51], [2.56, 12.84, 16.65], [-0.56, 14.74, 16.89], [1.99, 15.72, 17.32], [-1.27, 13.39, 17.68], [2.56, 18.58, 17.97], [0.0, 17.18, 18.57], [1.28, 16.05, 18.86], [3.12, 13.71, 19.21], [0.57, 14.71, 19.74], [2.5, 16.65, 19.87], [-1.32, 18.67, 20.09], [-1.22, 14.89, 21.12], [-0.19, 17.34, 21.61], [-0.53, 12.72, 21.55], [2.13, 13.5, 22.08], [1.11, 17.99, 22.58], [2.15, 16.72, 22.69], [0.05, 14.97, 23.02], [1.34, 13.95, 23.54], [0.51, 18.37, 24.22], [0.47, 0.24, 24.47], [2.63, 14.63, 24.5], [-1.13, 16.6, 24.32], [-1.31, 10.15, 36.04], [2.95, 8.69, 35.22], [2.09, 7.23, 34.27], [2.1, 7.22, 32.29], [2.1, 7.21, 30.31], [-1.31, 10.15, 29.42], [2.95, 8.7, 28.55], [2.7, 8.98, 26.44], [-1.31, 13.07, 36.04], [2.95, 11.61, 35.22], [2.09, 10.15, 34.27], [2.1, 10.14, 32.29], [2.1, 10.17, 30.32], [-1.32, 13.06, 29.37], [2.94, 11.62, 28.4], [3.03, 11.73, 26.38], [1.25, 11.61, 36.04], [0.4, 10.15, 35.22], [-0.46, 8.69, 34.27], [-0.46, 8.68, 32.29], [-0.46, 8.69, 30.33], [1.24, 11.62, 29.39], [0.39, 10.14, 28.58], [0.13, 10.29, 26.57], [-1.31, 15.98, 36.04], [2.95, 14.52, 35.22], [2.09, 13.06, 34.27], [2.1, 13.06, 32.29], [2.11, 13.05, 30.3], [-1.32, 15.97, 29.44], [2.92, 14.51, 28.47], [2.78, 14.49, 26.49], [1.25, 14.52, 36.04], [0.4, 13.06, 35.22], [-0.46, 11.61, 34.27], [-0.46, 11.6, 32.29], [-0.45, 11.63, 30.3], [1.23, 14.51, 29.41], [0.38, 13.07, 28.43], [0.45, 13.0, 26.43], [-1.3, 18.9, 36.04], [-2.16, 17.44, 35.22], [2.09, 15.98, 34.27], [2.1, 15.98, 32.29], [2.08, 15.96, 30.33], [-1.34, 18.88, 29.38], [-2.19, 17.4, 28.58], [2.73, 17.16, 26.53], [1.25, 17.44, 36.04], [0.4, 15.98, 35.22], [-0.46, 14.52, 34.27], [-0.46, 14.52, 32.29], [-0.46, 14.49, 30.31], [1.23, 17.42, 29.43], [0.38, 15.96, 28.56], [0.18, 15.84, 26.46], [1.25, 2.85, 36.04], [0.39, 1.39, 35.22], [2.1, 18.9, 34.27], [2.1, 18.9, 32.29], [2.08, 18.91, 30.3], [1.25, 2.84, 29.31], [0.35, 1.32, 28.38], [0.36, 0.87, 26.41], [3.8, 1.39, 36.04], [0.4, 18.9, 35.22], [-0.46, 17.44, 34.27], [-0.46, 17.44, 32.29], [-0.47, 17.44, 30.32], [3.78, 1.37, 29.33], [0.37, 18.83, 28.39], [0.44, 18.63, 26.38], [1.25, 5.77, 36.04], [0.4, 4.31, 35.22], [4.65, 2.85, 34.27], [4.65, 2.85, 32.29], [4.64, 2.85, 30.24], [1.26, 5.78, 29.33], [0.45, 4.36, 28.31], [0.74, 4.73, 26.34], [3.8, 4.31, 36.04], [2.95, 2.85, 35.22], [2.09, 1.39, 34.27], [2.09, 1.39, 32.29], [2.08, 1.39, 30.27], [3.81, 4.32, 29.29], [2.91, 2.8, 28.38], [2.55, 2.46, 26.46], [1.25, 8.69, 36.04], [0.4, 7.23, 35.22], [-0.46, 5.77, 34.27], [-0.46, 5.77, 32.29], [-0.44, 5.74, 30.27], [1.26, 8.7, 29.43], [0.39, 7.28, 28.46], [0.29, 7.57, 26.48], [3.8, 7.23, 36.04], [2.95, 5.77, 35.22], [2.09, 4.31, 34.27], [2.1, 4.31, 32.29], [2.11, 4.3, 30.25], [3.81, 7.24, 29.4], [2.97, 5.85, 28.4], [3.06, 6.18, 26.43]], "largest_force_eV_per_A": 0.033}, "notes_on_the_results": {"known_limit": "Against measurements of liquid metals on crystals with a gap, this method's works of separation did worse than predicting no change. They are those of ideal, clean faces, and can be many times the measured ones, above all on diamond, SiC and nitrides. Our DFT code often warns that a k-mesh, which is shifted off Γ, lacks the crystal's symmetry. For 107 bulk crystals with that warning, the HSE06 gaps were within 0.1 eV of VASP's. Its effect on the slabs is untested. C2/c BiVO₄'s gap here, which adds spin–orbit shifts from r²SCAN in VASP to HSE06's edges at a set of k-points, is probably wider than HSE06's own. "}, "run_times": ["structure search with the learned potential PET-MAD and D3 (248 atoms): 661 s on 16 vCPUs (AMD EPYC).", "r²SCAN+rVV10 potentials and edges of a bulk crystal in our DFT code (12 atoms): 7 s on 16 vCPUs (AMD EPYC).", "HSE06 band edges of a bulk crystal in our DFT code (12 atoms): 14 s on 16 vCPUs (AMD EPYC).", "r²SCAN+rVV10 relaxation of a slab in our DFT code, 3 runs (104 to 248 atoms): 233 to 2,351 s each on 16 vCPUs (Intel Xeon).", "r²SCAN+rVV10 single point of a slab in our DFT code (248 atoms): 294 s on 60 vCPUs (AMD EPYC).", "r²SCAN+rVV10 single point of a slab in our DFT code, 2 runs (104 to 144 atoms): 223 to 295 s each on 16 vCPUs (Intel Xeon)."]}